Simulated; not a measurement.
{"series": "Paramagnetic Ge on a site of N, at the charge +1, with S = 1", "what_changes": "the host or the site, and with them perhaps the atom that holds the spin", "about": "These values are gathered from the members' own records, and the series may have further members that aren't given here. A pair of members is compared in the methods that have both. The methods disagree on it if two put it in opposite orders, each by more than any stated margin, and it's otherwise too close to tell if one is within that margin. Signs are counted likewise. A percentage is null where the mean size is within the margin. Agreement between methods doesn't show that they're right.", "quantities": [{"quantity": "the isotropic hyperfine coupling of ⁷³Ge, in MHz", "methods_and_checks": ["These are calculated by DFT in VASP, in HSE06, a dielectric-dependent PBE0, r²SCAN and PBEsol, all at HSE06's static structure, with no spin–orbit coupling. Even in the hybrids, a small isotropic part can be off by tens of per cent or more for that reason, as each record's tests on radicals show. Each cell has one k-point. For the same spin density a coupling goes as 1/S. Against measured couplings, HSE06's median error in size was 7% for nuclei other than transition-metal guests' own, which passed our check, and 39% for those, which missed it: d³ and d⁵ ions were too small, and the d⁷ and d⁸ ions of Co, Ni and Cu too large."], "members": [{"member": "Ge_N(+1) in wurtzite AlN", "HSE06": 9.12, "PBEsol": -1.31}, {"member": "Ge_N(+1) in wurtzite GaN", "HSE06": 14.2, "DD-PBE0": 15.6, "PBEsol": 2.03}]}, {"quantity": "the net spin in the space that is nearer to the guest than to any other atom, in electrons", "methods_and_checks": ["These are calculated by DFT in VASP, in HSE06, a dielectric-dependent PBE0, r²SCAN and PBEsol, all at HSE06's static structure, with no spin–orbit coupling. Even in the hybrids, a small isotropic part can be off by tens of per cent or more for that reason, as each record's tests on radicals show. Each cell has one k-point. For the same spin density a coupling goes as 1/S. Against measured couplings, HSE06's median error in size was 7% for nuclei other than transition-metal guests' own, which passed our check, and 39% for those, which missed it: d³ and d⁵ ions were too small, and the d⁷ and d⁸ ions of Co, Ni and Cu too large."], "members": [{"member": "Ge_N(+1) in wurtzite AlN", "HSE06": 0.933, "DD-PBE0": 0.928, "r²SCAN": 0.915, "PBEsol": 0.859}, {"member": "Ge_N(+1) in wurtzite GaN", "HSE06": 0.819, "DD-PBE0": 0.798, "r²SCAN": 0.776, "PBEsol": 0.716}], "agreement": {"margin": 0.02, "all methods": {"on_each_member's_sign": {"agree": 2, "disagree": 0}, "on_each_pair's_order": {"agree": 1, "disagree": 0}}, "DD-PBE0 against HSE06": {"on_each_member's_sign": {"agree": 2, "disagree": 0}, "on_each_pair's_order": {"agree": 1, "disagree": 0}, "mean_difference": -0.013, "mean_absolute_difference_as_percent_of_the_mean_size": 1.5, "mean_absolute_difference_in_changes_between_members_as_percent_of_their_mean_size": 14.0}, "r²SCAN against HSE06": {"on_each_member's_sign": {"agree": 2, "disagree": 0}, "on_each_pair's_order": {"agree": 1, "disagree": 0}, "mean_difference": -0.0305, "mean_absolute_difference_as_percent_of_the_mean_size": 3.5, "mean_absolute_difference_in_changes_between_members_as_percent_of_their_mean_size": 21.9}, "PBEsol against HSE06": {"on_each_member's_sign": {"agree": 2, "disagree": 0}, "on_each_pair's_order": {"agree": 1, "disagree": 0}, "mean_difference": -0.0885, "mean_absolute_difference_as_percent_of_the_mean_size": 10.1, "mean_absolute_difference_in_changes_between_members_as_percent_of_their_mean_size": 25.4}}}]}